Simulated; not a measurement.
{"material": "Pm-3m ScRh₃(110) on R-3m Bi₂Te₃(0001)", "family": "metals on semiconductors and insulators", "design": {"substrate": "Bi2Te3", "film": "ScRh3", "fit": 1}, "method": "One abrupt interface between two stoichiometric slabs in vacuum, at 0 K, with the film strained to the substrate. Indices are on the axes of each space group's standard setting. Each crystal was relaxed beforehand in r²SCAN+rVV10 in VASP. The learned potential PET-MAD ranked its faces and endings, and with D3 chose the arrangement, and but for magnetic metals and some other magnets set the film's thinning and inner displacements and each slab's far face, which DFT holds as they are. r²SCAN+rVV10 in our DFT code (PAW, 480 eV, dipole correction) relaxed up to 6 Å on each side of the interface, and the same atoms of each slab alone, for up to three pairs of endings. The values are those of the pair with the highest work of separation less the cost of its two cuts, which is the potential's less what the bare slabs gain in DFT. Band edges are those of the unstrained bulk crystals in HSE06, plus any spin–orbit shift, lined up by the atoms' potentials in each slab's middle, and followed to the interface along any field there. The spin–orbit shifts of Bi₂Te₃ are HSE06's own, on that build. They're how far the whole zone's edges move, against the mean potential, when the coupling is turned on.", "check_against_measurements": {"summary": "The barriers were compared with published measurements on 249 pairs, whatever face was measured and with a pair's two barriers related by its measured gap, and were 0.45 eV off for electrons and 0.53 for holes (root mean square), with the largest misses on wide gaps. Their differences between two substrates under one metal beat predicting none, though for electrons only narrowly without the gaps of over 5 eV, but those between two metals on one substrate didn't: they were 0.44 eV off against 0.38, though 70% of those measured at 0.2 eV or more had the right sign. The works were compared with those of 62 pairs, mostly from liquid drops on ceramics or glass and then raised by 28% (the median by which the solid metals' calculated surface energies exceed their liquids' measured surface tensions), and were 0.76 J/m² too high on average, most of all on nitrides, SiC and diamond, and their differences were worse than predicting none (1.04 against 0.54 J/m²). The dipole is unchecked. Where two metals' barriers were calculated to differ by 0.65 eV or more, the measured difference was typically a third of that, so a ranking of metals is the calculation's, and may not hold in real contacts. The 25 electron barriers that were calculated at 0.6 eV or less, with 1.5 eV or more for holes, were 0.5 eV too low on average. About a fifth of the library was added after this comparison: most of its magnets, ordered alloys and semimetals, every crystal of over 24 atoms, and those with Pr, Nd or a noble gas. Eleven electron barriers with those metals, seven of them Cr's, were then 0.77 eV off, or 0.43 without Cr on BN, which was 2.2 eV too low. Three more were stopped unfinished.", "properties": {"electron barrier": {"bar": "missed, with an error in a change of substrate of 0.63 eV, against a bar of 0.40 and 1.31 for predicting no change", "least_change_taken_as_resolved": "0.65 eV"}, "hole barrier": {"bar": "missed, with an error in a change of substrate of 0.80 eV, against a bar of 0.40 and 1.71 for predicting no change", "least_change_taken_as_resolved": "0.8 eV"}}, "failed": {"a barrier's change between two metals on one substrate": "an error of 0.44 eV, against a bar of 0.40 and 0.38 for predicting no change", "work of separation": "an error in a change of 1.04 J/m², against a bar of 0.45 and 0.54 for predicting no change"}}, "known_limit": "Against measurements of liquid metals on crystals with a gap, this method's works of separation did worse than predicting no change. They are those of ideal, clean faces, and can be many times the measured ones, above all on diamond, SiC and nitrides. Our DFT code often warns that a k-mesh, which is shifted off Γ, lacks the crystal's symmetry. For 107 bulk crystals with that warning, the HSE06 gaps were within 0.1 eV of VASP's. Its effect on the slabs is untested.", "warnings": ["Nothing tests how far the two crystals would react in time, or whether this interface could be grown. Other faces, endings or oxygen contents can give very different values."], "caution": "Some of these results are doubtful; see the notes after them.", "substrate": {"formula": "Bi2Te3", "space_group": "R-3m", "lattice_lengths_A": [4.393, 4.393, 31.582], "face": "(0001)", "cells_in_the_ending": 1, "outer_planes_before_relaxing": "Te, Bi at 1.7 Å", "on_the_relaxed_bare_face": "each element's outermost atom lies at a depth of 0.0 Å for Te and 1.7 Å for Bi", "hse06_gap_eV": 0.08, "r2scan_rvv10_gap_without_spin_orbit_coupling_eV": 0.72, "spin_orbit_coupling_included": true, "bare_ionisation_energy_eV": 5.3, "bare_electron_affinity_eV": 5.21}, "film": {"formula": "ScRh3", "space_group": "Pm-3m", "lattice_lengths_A": [3.891, 3.891, 3.891], "face": "(110)", "cells_in_the_ending": 1, "outer_planes_before_relaxing": "Rh₂, ScRh at 1.4 Å, Rh₂ at 2.8 Å", "on_the_relaxed_bare_face": "each element's outermost atom lies at a depth of 0.0 Å for Rh and 1.3 Å for Sc", "note": "The lattice lengths are the unstrained crystal's, and the bare levels the strained film's.", "bare_work_function_eV": 4.42}, "fit": "4 cells of ScRh₃(110) on 5 of Bi₂Te₃(0001), with [001] along [10-10], in 83.6 Å² and 155 atoms; the film is strained by −0.2% and −2.2% in the plane and +1.3% along its normal", "values": {"electron_barrier_eV": null, "hole_barrier_eV": null, "work_of_separation_J_per_m2": 2.31, "shortest_distance_across_A": 2.54, "interface_dipole_eV": null}, "standard_errors": {"electron_barrier_eV": null, "hole_barrier_eV": null, "interface_dipole_eV": null}, "definitions": {"electron_barrier_eV": "The substrate's conduction edge less the Fermi level.", "hole_barrier_eV": "The Fermi level less the substrate's valence edge.", "work_of_separation_J_per_m2": "The energy to part the interface into two relaxed slabs, with the film still strained.", "shortest_distance_across_A": "The shortest distance between an atom of the substrate and one of the film.", "interface_dipole_eV": "How far joining raises the film's levels against the substrate's, from where a common vacuum level puts them.", "standard_errors": "Rough allowances for tied endings, a field in a slab, charge in r²SCAN's bands or a semimetal's gap on the k-mesh. They aren't statistical, and leave out the method's own error."}, "search": ["the learned potential PET-MAD, with D3's dispersion, relaxed 32 placings of 2 pairs of endings, and has a work of separation of 2.35 J/m² for this one", "Bi₂Te₃ ends, before relaxing and in one cell of its face, in Te, Bi at 1.7 Å", "ScRh₃ ends, before relaxing and in one cell of its face, in Rh₂, ScRh at 1.4 Å, Rh₂ at 2.8 Å"], "other_endings": null, "bonding": "shortest distance across 2.54 Å (Rh–Te, the film's atom first); contacts within 1.17 times their covalent radii and 0.7 Å of both atoms' shortest: Rh–Te 20.3 per nm² at 2.54–2.74 Å, Rh–Bi 7.2 per nm² at 2.75–3.02 Å, Sc–Te 4.8 per nm² at 2.95–3.32 Å", "structure": {"cell_A": [[0.0, 7.609, 0.0], [-10.983, -3.805, 0.0], [0.0, 0.0, 56.0]], "symbols": "Te Bi Te Bi Te Te Bi Te Bi Te Te Bi Te Bi Te Te Bi Te Bi Te Te Bi Te Bi Te Te Bi Te Bi Te Te Bi Te Bi Te Te Bi Te Bi Te Te Bi Te Bi Te Te Bi Te Bi Te Te Bi Te Bi Te Te Bi Te Bi Te Te Bi Te Bi Te Te Bi Te Bi Te Te Bi Te Bi Te Sc Rh Rh Rh Sc Rh Rh Rh Sc Rh Rh Rh Sc Rh Rh Rh Sc Rh Rh Rh Sc Rh Rh Rh Sc Rh Rh Rh Sc Rh Rh Rh Sc Rh Rh Rh Sc Rh Rh Rh Sc Rh Rh Rh Sc Rh Rh Rh Sc Rh Rh Rh Sc Rh Rh Rh Sc Rh Rh Rh Sc Rh Rh Rh Sc Rh Rh Rh Sc Rh Rh Rh Sc Rh Rh Rh Sc Rh Rh Rh", "substrate_atoms": 75, "positions_from_the_learned_potential_A": [[-8.78, 0.0, 6.63], [-6.58, 1.27, 8.34], [-8.78, 2.54, 10.4], [-8.79, 0.0, 12.44], [-6.59, 1.27, 14.16], [-8.79, 2.54, 17.17], [-6.59, 3.8, 18.89], [-6.59, 1.27, 20.93], [-8.79, 2.54, 22.96], [-6.59, 3.8, 24.68], [-6.59, 1.27, 27.7], [-8.79, 2.54, 29.41], [-8.81, 0.03, 31.53], [-6.54, 1.18, 33.12], [-7.86, 2.58, 35.58], [-4.39, 0.0, 6.63], [-2.19, 1.27, 8.34], [-4.39, 2.54, 10.4], [-4.39, 0.0, 12.44], [-2.2, 1.27, 14.16], [-4.39, 2.54, 17.17], [-2.2, 3.8, 18.89], [-2.2, 1.27, 20.93], [-4.39, 2.54, 22.96], [-2.2, 3.8, 24.68], [-2.2, 1.27, 27.7], [-4.39, 2.54, 29.41], [-4.28, -0.01, 31.51], [-1.91, 1.41, 33.79], [-4.23, 2.58, 35.25], [-6.58, 3.81, 6.63], [-4.39, 5.08, 8.34], [-6.59, -1.26, 10.4], [-6.59, 3.8, 12.44], [-4.39, 5.07, 14.16], [-6.59, -1.27, 17.17], [-4.39, -0.0, 18.89], [-4.39, 5.07, 20.93], [-6.59, -1.27, 22.96], [-4.39, -0.0, 24.68], [-4.39, 5.07, 27.7], [-6.59, -1.27, 29.41], [-6.7, 3.8, 31.5], [-4.45, 4.99, 33.12], [-6.75, -1.23, 35.24], [-10.98, -3.8, 6.63], [-8.78, -2.53, 8.34], [-10.98, -1.26, 10.4], [-10.98, -3.8, 12.44], [-8.79, -2.54, 14.16], [-10.98, -1.27, 17.17], [-8.79, -0.0, 18.89], [-8.79, -2.54, 20.93], [-10.98, -1.27, 22.96], [-8.79, -0.0, 24.68], [-8.79, -2.54, 27.7], [-0.0, 2.54, 29.41], [-10.98, -3.8, 31.36], [-9.05, -2.42, 33.75], [-10.95, -1.07, 35.73], [-2.19, 3.81, 6.63], [-10.98, 1.27, 8.34], [-2.19, 6.34, 10.4], [-2.2, 3.8, 12.44], [-0.0, 5.07, 14.16], [-2.2, 6.34, 17.17], [-0.0, 7.61, 18.89], [-0.0, 5.07, 20.93], [-2.2, 6.34, 22.96], [-0.0, 7.61, 24.68], [-10.98, 1.27, 27.7], [-2.2, 6.34, 29.41], [-2.18, 3.84, 31.52], [-0.0, 6.32, 35.04], [-3.12, 6.38, 35.58], [-8.23, -1.19, 49.37], [-5.49, -1.19, 49.35], [-6.85, 4.52, 48.07], [-9.62, -3.09, 48.07], [-0.0, 2.62, 46.64], [-8.24, -1.19, 46.71], [-9.61, -3.09, 45.29], [-6.87, 4.52, 45.28], [-8.24, -1.19, 43.9], [-0.0, 2.62, 43.9], [-6.87, 4.52, 42.51], [-9.61, -3.09, 42.51], [-0.0, 2.63, 41.14], [-8.24, -1.18, 41.11], [-9.64, -3.05, 39.72], [-6.88, 4.54, 39.77], [-8.27, -1.21, 38.24], [-0.01, 2.61, 38.27], [-6.79, 4.48, 37.04], [-9.62, -3.26, 36.62], [-2.74, 6.42, 49.37], [-10.98, 2.62, 49.35], [-1.36, 4.52, 48.07], [-4.13, 4.52, 48.07], [-5.49, -1.19, 46.64], [-2.75, 6.42, 46.71], [-4.11, 4.52, 45.29], [-1.38, 4.52, 45.28], [-2.75, 6.42, 43.9], [-5.49, -1.19, 43.9], [-1.38, 4.52, 42.51], [-4.12, 4.52, 42.51], [-5.48, -1.19, 41.12], [-2.73, 6.42, 41.15], [-4.1, 4.48, 39.77], [-1.36, 4.49, 39.71], [-2.74, 6.44, 38.49], [-5.49, -1.22, 38.39], [-1.37, 4.74, 36.87], [-4.17, 4.49, 37.05], [-8.23, 2.62, 49.37], [-5.49, 2.62, 49.35], [-6.85, 0.71, 48.07], [-9.62, 0.71, 48.07], [-0.0, 6.42, 46.64], [-8.24, 2.61, 46.71], [-9.61, 0.71, 45.29], [-6.87, 0.71, 45.28], [-8.24, 2.62, 43.9], [-0.0, 6.42, 43.9], [-6.87, 0.72, 42.51], [-9.61, 0.71, 42.51], [-0.0, 6.42, 41.1], [-8.25, 2.61, 41.15], [-9.63, 0.69, 39.71], [-6.88, 0.68, 39.76], [-8.24, 2.64, 38.5], [-0.0, 6.48, 38.37], [-6.81, 0.68, 37.05], [-9.61, 0.95, 36.87], [-2.74, 2.62, 49.37], [-10.98, -1.19, 49.35], [-1.36, 0.71, 48.07], [-4.13, 0.71, 48.07], [-5.49, 2.62, 46.64], [-2.75, 2.61, 46.71], [-4.11, 0.71, 45.29], [-1.38, 0.71, 45.28], [-2.75, 2.62, 43.9], [-5.49, 2.62, 43.9], [-1.38, 0.72, 42.51], [-4.12, 0.71, 42.51], [-5.51, 2.62, 41.12], [-2.74, 2.62, 41.11], [-4.11, 0.74, 39.77], [-1.35, 0.75, 39.72], [-2.73, 2.59, 38.23], [-5.5, 2.58, 38.38], [-1.37, 0.56, 36.62], [-4.2, 0.67, 37.04]], "relaxed_positions_A": [[-8.78, 0.0, 6.63], [-6.58, 1.27, 8.34], [-8.78, 2.54, 10.4], [-8.79, 0.0, 12.44], [-6.59, 1.27, 14.16], [-8.79, 2.54, 17.17], [-6.59, 3.8, 18.89], [-6.59, 1.27, 20.93], [-8.79, 2.54, 22.96], [-6.59, 3.8, 24.68], [-6.59, 1.27, 27.7], [-8.79, 2.54, 29.41], [-8.81, 0.03, 31.55], [-6.55, 1.16, 33.11], [-7.88, 2.57, 35.6], [-4.39, 0.0, 6.63], [-2.19, 1.27, 8.34], [-4.39, 2.54, 10.4], [-4.39, 0.0, 12.44], [-2.2, 1.27, 14.16], [-4.39, 2.54, 17.17], [-2.2, 3.8, 18.89], [-2.2, 1.27, 20.93], [-4.39, 2.54, 22.96], [-2.2, 3.8, 24.68], [-2.2, 1.27, 27.7], [-4.39, 2.54, 29.41], [-4.32, -0.01, 31.46], [-1.9, 1.36, 33.79], [-4.2, 2.59, 35.25], [-6.58, 3.81, 6.63], [-4.39, 5.08, 8.34], [-6.59, -1.26, 10.4], [-6.59, 3.8, 12.44], [-4.39, 5.07, 14.16], [-6.59, -1.27, 17.17], [-4.39, 0.0, 18.89], [-4.39, 5.07, 20.93], [-6.59, -1.27, 22.96], [-4.39, 0.0, 24.68], [-4.39, 5.07, 27.7], [-6.59, -1.27, 29.41], [-6.66, 3.79, 31.46], [-4.44, 4.97, 33.1], [-6.77, -1.22, 35.24], [-10.98, -3.8, 6.63], [-8.78, -2.53, 8.34], [-10.98, -1.26, 10.4], [-10.98, -3.8, 12.44], [-8.79, -2.54, 14.16], [-10.98, -1.27, 17.17], [-8.79, 0.0, 18.89], [-8.79, -2.54, 20.93], [-10.98, -1.27, 22.96], [-8.79, 0.0, 24.68], [-8.79, -2.54, 27.7], [0.0, 2.54, 29.41], [-10.98, -3.8, 31.34], [-9.07, -2.48, 33.78], [-10.96, -1.1, 35.8], [-2.19, 3.81, 6.63], [-10.98, 1.27, 8.34], [-2.19, 6.34, 10.4], [-2.2, 3.8, 12.44], [0.0, 5.07, 14.16], [-2.2, 6.34, 17.17], [0.0, 7.61, 18.89], [0.0, 5.07, 20.93], [-2.2, 6.34, 22.96], [0.0, 7.61, 24.68], [-10.98, 1.27, 27.7], [-2.2, 6.34, 29.41], [-2.18, 3.84, 31.54], [-0.01, 6.22, 34.96], [-3.1, 6.38, 35.61], [-8.24, -1.19, 49.38], [-5.49, -1.19, 49.36], [-6.86, 4.52, 48.08], [-9.63, -3.09, 48.08], [-0.01, 2.62, 46.65], [-8.24, -1.19, 46.72], [-9.61, -3.09, 45.3], [-6.88, 4.52, 45.29], [-8.24, -1.19, 43.91], [-0.01, 2.62, 43.91], [-6.87, 4.52, 42.52], [-9.62, -3.09, 42.52], [-0.0, 2.63, 41.15], [-8.24, -1.18, 41.13], [-9.63, -3.05, 39.73], [-6.9, 4.55, 39.78], [-8.27, -1.22, 38.2], [-0.01, 2.62, 38.33], [-6.77, 4.47, 37.04], [-9.63, -3.33, 36.63], [-2.74, 6.42, 49.38], [-10.98, 2.62, 49.36], [-1.36, 4.52, 48.08], [-4.13, 4.52, 48.08], [-5.5, -1.18, 46.65], [-2.75, 6.42, 46.72], [-4.12, 4.52, 45.3], [-1.39, 4.52, 45.29], [-2.75, 6.42, 43.91], [-5.5, -1.19, 43.91], [-1.38, 4.52, 42.52], [-4.12, 4.52, 42.52], [-5.48, -1.19, 41.1], [-2.74, 6.42, 41.19], [-4.09, 4.48, 39.77], [-1.38, 4.49, 39.73], [-2.75, 6.45, 38.53], [-5.49, -1.22, 38.39], [-1.38, 4.78, 36.88], [-4.18, 4.49, 37.07], [-8.24, 2.62, 49.38], [-5.49, 2.62, 49.36], [-6.86, 0.71, 48.08], [-9.63, 0.72, 48.08], [-0.01, 6.42, 46.65], [-8.24, 2.62, 46.72], [-9.61, 0.72, 45.3], [-6.88, 0.72, 45.29], [-8.24, 2.62, 43.91], [-0.01, 6.42, 43.91], [-6.87, 0.72, 42.52], [-9.62, 0.72, 42.52], [-0.0, 6.42, 41.09], [-8.25, 2.61, 41.19], [-9.62, 0.68, 39.73], [-6.91, 0.67, 39.77], [-8.24, 2.64, 38.53], [-0.0, 6.48, 38.38], [-6.81, 0.69, 37.07], [-9.62, 0.98, 36.86], [-2.74, 2.62, 49.38], [-10.98, -1.19, 49.36], [-1.36, 0.71, 48.08], [-4.13, 0.72, 48.08], [-5.5, 2.62, 46.65], [-2.75, 2.62, 46.72], [-4.12, 0.72, 45.3], [-1.39, 0.72, 45.29], [-2.75, 2.62, 43.91], [-5.5, 2.62, 43.91], [-1.38, 0.72, 42.52], [-4.12, 0.72, 42.52], [-5.52, 2.62, 41.1], [-2.75, 2.62, 41.14], [-4.09, 0.75, 39.78], [-1.36, 0.76, 39.74], [-2.72, 2.58, 38.2], [-5.5, 2.58, 38.39], [-1.36, 0.49, 36.63], [-4.22, 0.66, 37.04]], "largest_force_eV_per_A": 0.022}, "notes_on_the_results": {"warnings": ["Spin–orbit coupling may close or invert Bi₂Te₃'s gap, so its edges may be out by a few tenths of an eV.", "The joined cell has rearranged, moving an atom of Bi in Bi₂Te₃ by 1.9 Å, and another search could end elsewhere.", "The comparison with measurements had no search of the whole zone, and took every spin–orbit shift from r²SCAN, so it doesn't test how the edges of Bi₂Te₃ are found here."], "why_null": "Values of electron_barrier_eV, hole_barrier_eV, interface_dipole_eV and other_endings that aren't known to be sound are left out."}, "run_times": ["structure search with the learned potential PET-MAD and D3 (155 atoms): 300 s on 16 vCPUs (AMD EPYC).", "r²SCAN+rVV10 potentials and edges of a bulk crystal in our DFT code (5 atoms): 7 s on 16 vCPUs (AMD EPYC).", "HSE06 band edges of a bulk crystal in our DFT code (5 atoms): 10 s on 16 vCPUs (AMD EPYC).", "r²SCAN+rVV10 relaxation of a slab in our DFT code, 5 runs (75 to 155 atoms): 39 to 793 s each on 16 vCPUs (AMD EPYC, Intel Xeon).", "r²SCAN+rVV10 single point of a slab in our DFT code, 2 runs (155 atoms): 656 to 690 s each on 60 vCPUs (Intel Xeon).", "r²SCAN+rVV10 single point of a slab in our DFT code, 3 runs (75 to 80 atoms): 113 to 157 s each on 16 vCPUs (AMD EPYC).", "HSE06 band edges of Bi₂Te₃, at listed points and over the zone, in our DFT code (5 atoms): 14 s on 16 vCPUs (AMD EPYC).", "HSE06 band edges of Bi₂Te₃ over the zone, without and with spin–orbit coupling, each started from r²SCAN, in our DFT code (5 atoms): 174 s on 16 vCPUs (Intel Xeon)."]}